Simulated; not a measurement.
{"formula": "Sc2Rh2In", "space_group": "Immm", "property": "Bader charges", "method": {"name": "r²SCAN, with Bader's analysis of the density", "program": "our DFT code", "known_error": "In our tests on over 100 crystals, our DFT code's and VASP's mean charges of an element differed by 0.01 e in the median, and by about 0.3 e at most, in perchlorates, where our DFT code's match a calculation with all the electrons."}, "notes": ["A Bader charge is not an oxidation state: in a salt it's usually smaller, and in an alloy it also counts how the atoms share the space.", "Our own script averages the atoms' charges, and gives any maximum of the density on a bond between two like atoms of a non-metal or metalloid to those atoms.", "Electrons between the atoms, as in an electride, count as an atom's unless the density has a maximum there."], "values": {"mean_charges_e": {"Sc": 1.56, "Rh": -1.52, "In": -0.07}, "mean_basin_volumes_Å3": {"Sc": 11.4, "Rh": 24.5, "In": 21.3}}, "structure": {"cell": {"a": 4.394, "b": 5.708, "c": 7.427}, "sites": [["Sc", "4i", 0, 0, 0.296], ["Rh", "4g", 0, 0.272, 0], ["In", "2b", 0, 0.5, 0.5]], "relaxed_in": "r²SCAN", "starting_structure": "a guess, made by putting other elements into a known structure and scaling its cell"}, "ground_state": {"method": "r²SCAN", "program": "our DFT code", "energy_above_hull_meV_per_atom": 113, "magnetic_order": "none"}, "run_times": {"this_property": ["Our DFT code, r²SCAN single point with Bader charges (5 atoms, 1,152 k-points): 22 s on 4 vCPUs (AMD EPYC)."]}}